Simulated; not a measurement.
{"property": "how strain changes a point defect's energies", "host": "wurtzite AlN", "formula": "AlN", "defect": "Hf on a site of Al paired with Zr on a site of Al", "symbol": "Hf_Al–Zr_Al", "method": "Plane-wave PAW DFT, in a supercell of 300 sites with one k-point at Γ, Gaussian smearing of 0.01 eV and no symmetry, at 0 K and without vibrations, dispersion or spin–orbit coupling. Each charge starts from its own lowest site, structure and spin, which a search of many sites, rebonded shapes and random moves had found in r²SCAN and HSE06, without strain and with an older build. HSE06 relaxed the atoms to 0.005 eV/Å without strain, and to 0.01 at each strain of the series. DD-r²SCAN and r²SCAN each moved the atoms again, without strain. Each method has its own lattice and elastic constants, and its cutoff's middle is 510 eV in HSE06, 570 eV in DD-r²SCAN and 570 eV in r²SCAN. DD-r²SCAN is a dielectric-dependent global hybrid on r²SCAN, whose 23.6% of exact exchange is the inverse of r²SCAN's optical permittivity. G₀W₀ gives only the slope of the host's gap, on r²SCAN's orbitals and lattice and among 6×6×2 k-points, and warned that its gap or screening isn't converged. Each relaxed cell was searched for lower electronic states, with an open shell's net spin held. A strained one starts from the unstrained structure and magnetic order, so another form may come lower under strain. Dipoles come from the stress less the perfect supercell's, averaged over the defect's own symmetry. Charged formation energies have Kumagai and Oba's correction, with r²SCAN's static permittivity and its slope in the strain. Their dipoles take the band edge's own slope, in place of the program's estimated offset.", "known_error": "Against measurements, and as a share of their mean size, HSE06 missed the volumes of 12 dopants in Si, Ge, GaAs and diamond by 20% on average, the pressure shifts of 16 levels in Si, Ge, GaAs and InP by 19%, and the traceless dipoles of 6 defects in Si and diamond by 26%, with every clear sign right. Most of those levels' shifts are largely the band's own. No other host was checked, and so no oxide or nitride.", "definitions": "Strain and stress are positive in tension. The conventional cell's a lies along x and its b in the plane of x and y, and tensors are listed as xx, yy, zz, yz, xz and xy. The elastic dipole is minus the formation energy's slope in the strain, with the atoms' chemical potentials fixed. The relaxation volume is that energy's slope in the pressure, where 1 Å³ is 6.24 meV/GPa. It's the crystal's change of volume at a fixed number of sites. An atom's listed neighbours are only its nearest, and may leave out bonds that are over about a tenth longer. A charged defect's values depend on where its electrons go, and have the Fermi level tied to the valence band's top unless they name the conduction band. Where a strain splits either edge, dipoles and slopes take its mean, while the series takes the highest valence state and the lowest conduction one. Under biaxial strain the crystal is a film on the named plane with a free face, and under uniaxial stress a bar along the named direction with free sides, both by linear elasticity. Slopes are for the printed orientation under each equivalent plane or direction. The series takes at each sign the one that lowers the energy most, as if the defect could turn. Each charge is oriented and turned by itself, so the difference of two charges' printed slopes needn't be a level's. The values hold only for the printed form and its copies under the host's symmetry. Any form on an unlike site or along an unlike bond (basal instead of along c, or the reverse) wasn't strained, though it can lie close in energy and have slopes of the other sign.", "notes": ["By the search it can also take the charge +2, at which it wasn't strained."], "host_crystal": {"space_group": "P6_3mc", "a_b_c_Å": {"HSE06": [3.105, 3.105, 4.968], "DD-r²SCAN": [3.094, 3.094, 4.951], "r²SCAN": [3.107, 3.107, 4.979]}, "volume_per_atom_Å3": {"HSE06": 10.37, "DD-r²SCAN": 10.26, "r²SCAN": 10.41}, "bulk_modulus_GPa": {"HSE06": 212, "DD-r²SCAN": 220, "r²SCAN": 210}, "elastic_constants_in_HSE06_GPa": {"C11": 406, "C12": 140, "C13": 110, "C33": 381, "C44": 123, "C66": 133}, "band_gap_eV": {"HSE06": 5.62, "DD-r²SCAN": 6.79, "r²SCAN": 4.91}, "gap_under_pressure_meV_per_GPa": {"HSE06": 43.7, "DD-r²SCAN": 43.8, "r²SCAN": 42.1, "G₀W₀": 47.5}, "dipole_to_add_per_unit_charge_for_the_conduction_band_in_HSE06_eV": [12.2, 12.2, 4.4, 0.0, 0.0, 0.0]}, "states": [{"charge": 1, "net_spin_μB": 1, "structure_in_HSE06": {"point_group_within_0.04_Å": "1", "in_words": "One Zr has 4 N at 2.04 to 2.10 Å, and lies on a site of Al, which in the perfect crystal has 4 neighbours at a mean 1.89 Å. One Hf has 4 N at 2.03 to 2.07 Å, and lies on a site of Al, which in the perfect crystal has 4 neighbours at a mean 1.89 Å. The largest moments, in μB, are 0.32 on Zr and 0.26 on Hf.", "nearest_atoms_Å": ["Zr -0.76 -1.33 0.00", "Hf 0.76 1.33 0.00", "N 2.46 0.42 -0.64", "N -1.01 0.60 -0.71", "N 0.89 -2.33 -0.64", "N 0.74 1.40 2.05", "N -0.83 -1.33 2.07", "N 0.72 3.31 -0.60", "N -2.52 -2.28 -0.61"]}, "Bader_charges_and_volumes_in_HSE06": "Zr +2.12 e and 12.1 Å³; Hf +2.19 e and 12.0 Å³; the perfect host's Al +2.48 e and 3.7 Å³; the perfect host's N -2.48 e and 17.0 Å³", "elastic_dipole_eV": {"HSE06": [23.6, 21.2, 25.2, -0.1, 0.3, -1.4], "DD-r²SCAN": [24.8, 22.3, 26.3, 0.0, 0.2, -1.5], "r²SCAN": [23.4, 21.0, 25.8, 0.0, 0.3, -1.4]}, "relaxation_volume_Å3": {"HSE06": 17.7, "DD-r²SCAN": 17.9, "r²SCAN": 18.0}, "relaxation_volume_with_the_Fermi_level_at_the_conduction_band_Å3": {"HSE06": 24.7, "DD-r²SCAN": 24.9, "r²SCAN": 24.8}, "slopes_of_the_formation_energy": {"meV_per_%_of_biaxial_strain": {"(0 0 1)": {"HSE06": -302, "DD-r²SCAN": -322, "r²SCAN": -302}}, "meV_per_%_of_strain_under_uniaxial_stress": {"[1 0 0]": {"HSE06": -123, "DD-r²SCAN": -131, "r²SCAN": -123}, "[1 1 0]": {"HSE06": -84, "DD-r²SCAN": -89, "r²SCAN": -85}, "[0 1 0]": {"HSE06": -115, "DD-r²SCAN": -123, "r²SCAN": -115}}}}, {"charge": 0, "net_spin_μB": 2, "structure_in_HSE06": {"point_group_within_0.04_Å": "m", "in_words": "One Zr has 4 N at 2.09 to 2.25 Å, 1 Hf at 2.84 Å and 2 Al at 2.93 Å, and lies 0.34 Å from a site of Al, which in the perfect crystal has 4 neighbours at a mean 1.89 Å. One Hf has 4 N at 2.06 to 2.10 Å and 1 Zr at 2.84 Å, and lies on a site of Al, which in the perfect crystal has 4 neighbours at a mean 1.89 Å. The host's other largest moves are N by 0.37 Å. The largest moments, in μB, are 0.74 on Zr and 0.48 on Hf.", "nearest_atoms_Å": ["Zr 0.76 0.44 1.12", "Hf -0.76 -0.44 -1.12", "N -0.75 -2.42 -1.67", "N -2.47 0.56 -1.67", "N 2.58 -0.55 0.80", "N 0.81 2.50 0.80", "N -1.07 -0.62 0.95", "N 1.01 0.58 -1.65", "N 0.77 0.45 3.37", "Al 2.46 -0.47 -1.07", "Al 0.82 2.37 -1.07"]}, "Bader_charges_and_volumes_in_HSE06": "Zr +1.84 e and 13.2 Å³; Hf +2.05 e and 12.4 Å³", "elastic_dipole_eV": {"HSE06": [29.6, 29.6, 12.7, -1.8, -3.2, 0.0], "DD-r²SCAN": [31.2, 31.1, 13.5, -2.0, -3.5, 0.1], "r²SCAN": [29.5, 29.4, 13.2, -1.9, -3.2, 0.1]}, "relaxation_volume_Å3": {"HSE06": 17.5, "DD-r²SCAN": 17.8, "r²SCAN": 17.8}, "slopes_of_the_formation_energy": {"meV_per_%_of_biaxial_strain": {"(0 0 1)": {"HSE06": -518, "DD-r²SCAN": -546, "r²SCAN": -516}}, "meV_per_%_of_strain_under_uniaxial_stress": {"[1 0 0], [1 1 0], [0 1 0]": {"HSE06": -184, "DD-r²SCAN": -195, "r²SCAN": -184}}}}, {"charge": -1, "net_spin_μB": 1, "structure_in_HSE06": {"point_group_within_0.04_Å": "m", "in_words": "One Zr has 3 N at 2.11 to 2.15 Å, 1 N at 2.38 Å, 1 N at 2.67 Å, 1 Hf at 2.78 Å and 2 Al at 2.82 Å, and lies 0.46 Å from a site of Al, which in the perfect crystal has 4 neighbours at a mean 1.89 Å. One Hf has 4 N at 2.08 to 2.14 Å and 1 Zr at 2.78 Å, and lies on a site of Al, which in the perfect crystal has 4 neighbours at a mean 1.89 Å. The host's other largest moves are N by 0.39 Å, N by 0.30 Å and N by 0.30 Å. The largest moments, in μB, are 0.31 on Zr and 0.20 on Hf.", "nearest_atoms_Å": ["Hf 0.77 0.44 -1.07", "Zr -0.77 -0.44 1.07", "N 2.50 -0.58 -1.60", "N 0.75 2.45 -1.60", "N -2.59 0.59 0.87", "N -0.78 -2.54 0.87", "N 1.09 0.63 1.02", "N -1.03 -0.60 -1.58", "N -0.77 -0.44 3.45", "Al -2.45 0.48 -0.99", "Al -0.81 -2.36 -0.99"]}, "Bader_charges_and_volumes_in_HSE06": "Zr +1.61 e and 13.9 Å³; Hf +1.85 e and 13.0 Å³", "elastic_dipole_eV": {"HSE06": [33.4, 35.7, 7.8, 2.0, 3.4, -1.9], "DD-r²SCAN": [35.4, 37.7, 8.6, 2.2, 3.8, -2.0], "r²SCAN": [33.3, 35.5, 8.0, 2.1, 3.6, -1.9]}, "relaxation_volume_Å3": {"HSE06": 18.5, "DD-r²SCAN": 18.9, "r²SCAN": 18.7}, "relaxation_volume_with_the_Fermi_level_at_the_conduction_band_Å3": {"HSE06": 11.5, "DD-r²SCAN": 11.9, "r²SCAN": 12.0}, "slopes_of_the_formation_energy": {"meV_per_%_of_biaxial_strain": {"(0 0 1)": {"HSE06": -646, "DD-r²SCAN": -682, "r²SCAN": -645}}, "meV_per_%_of_strain_under_uniaxial_stress": {"[1 0 0], [1 1 0]": {"HSE06": -215, "DD-r²SCAN": -228, "r²SCAN": -216}, "[0 1 0]": {"HSE06": -258, "DD-r²SCAN": -272, "r²SCAN": -258}}}}], "levels": [{"transition": "(+1/0)", "notes": ["These charges' lowest forms are different centres, on unlike sites, along unlike axes or with their parts exchanged. So this level and its shifts hold only if the defect can move from one to the other."], "above_the_valence_band_eV": {"HSE06": 4.17, "DD-r²SCAN": 4.71, "r²SCAN": 3.59}, "growth_of_its_distance_from_the_valence_band_meV_per_GPa": {"HSE06": -1, "DD-r²SCAN": 0, "r²SCAN": -1}, "growth_of_its_distance_from_the_conduction_band_meV_per_GPa": {"HSE06": 45, "DD-r²SCAN": 44, "r²SCAN": 43}}, {"transition": "(0/-1)", "above_the_valence_band_eV": {"HSE06": 4.9, "DD-r²SCAN": 5.53, "r²SCAN": 4.35}, "growth_of_its_distance_from_the_valence_band_meV_per_GPa": {"HSE06": 6, "DD-r²SCAN": 7, "r²SCAN": 6}, "growth_of_its_distance_from_the_conduction_band_meV_per_GPa": {"HSE06": 38, "DD-r²SCAN": 37, "r²SCAN": 36}}], "agreement_of_the_methods": "Each of the defect's volumes and slopes has 3 methods. Of the 17 that aren't close to zero, they agree on every sign, and their range is a median 5% of the largest size. They agree on the order of the charges' volumes.", "series_in_HSE06": {"hydrostatic_pressure": {"volume_change_%": [-1.5, 0.0, 1.5], "pressure_GPa": [3.27, 0.0, -3.08], "band_gap_eV": [5.761, 5.623, 5.485], "charge_+1": {"change_in_formation_energy_meV": [358, 0, -345], "the_same_at_the_conduction_band_meV": [496, 0, -483], "mean_distance_from_Zr_to_its_4_nearest_N_Å": [2.062, 2.069, 2.077], "mean_distance_from_Hf_to_its_4_nearest_N_Å": [2.043, 2.051, 2.058]}, "charge_0": {"change_in_formation_energy_meV": [353, 0, -343], "mean_distance_from_Zr_to_its_4_nearest_N_Å": [2.13, 2.139, 2.147], "mean_distance_from_Hf_to_its_4_nearest_N_Å": [2.073, 2.08, 2.087]}, "charge_-1": {"change_in_formation_energy_meV": [370, 0, -362], "mean_distance_from_Zr_to_its_3_nearest_N_Å": [2.115, 2.123, 2.131], "mean_distance_from_Hf_to_its_4_nearest_N_Å": [2.099, 2.106, 2.114]}, "(+1/0)_between_different_centres_above_the_valence_band_eV": [4.162, 4.167, 4.169], "(0/-1)_above_the_valence_band_eV": [4.917, 4.899, 4.88]}, "biaxial_strain_on_(0 0 1)": {"strain_%": [-2.0, -1.0, 0.0, 1.0, 2.0], "stress_GPa": [-10.51, -5.05, 0.0, 4.65, 8.92], "volume_change_per_unit_strain": 1.42, "band_gap_eV": [6.014, 5.84, 5.623, 5.405, 5.189], "rise_of_the_valence_top_beyond_its_mean_slope_meV": [28, -2, 0, -4, -15], "charge_+1": {"change_in_formation_energy_meV": [594, 290, 0, -313, -646], "the_same_at_the_conduction_band_meV": [985, 508, 0, -531, -1080], "mean_distance_from_Zr_to_its_4_nearest_N_Å": [2.055, 2.062, 2.069, 2.078, 2.086], "mean_distance_from_Hf_to_its_4_nearest_N_Å": [2.036, 2.043, 2.051, 2.059, 2.068]}, "charge_0": {"change_in_formation_energy_meV": [1040, 521, 0, -514, -1017], "mean_distance_from_Zr_to_its_4_nearest_N_Å": [2.11, 2.125, 2.139, 2.151, 2.163], "mean_distance_from_Hf_to_its_4_nearest_N_Å": [2.062, 2.07, 2.08, 2.09, 2.101]}, "charge_-1": {"change_in_formation_energy_meV": [1277, 652, 0, -636, -1252], "mean_distance_from_Zr_to_its_3_nearest_N_Å": [2.094, 2.109, 2.123, 2.138, 2.153], "mean_distance_from_Hf_to_its_4_nearest_N_Å": [2.083, 2.095, 2.106, 2.118, 2.131]}, "(+1/0)_between_different_centres_above_the_valence_band_eV": [4.613, 4.397, 4.167, 3.966, 3.796], "(0/-1)_above_the_valence_band_eV": [5.136, 5.031, 4.899, 4.778, 4.664]}, "uniaxial_stress_along_[1 0 0]_unless_another_is_named": {"strain_%": [-1.0, 0.0, 1.0], "stress_GPa": [-3.53, 0.0, 3.35], "volume_change_per_unit_strain": 0.51, "band_gap_eV": [5.698, 5.623, 5.544], "charge_+1": {"direction": ["[1 1 0]", null, "[1 0 0]"], "change_in_formation_energy_meV": [79, 0, -127], "the_same_at_the_conduction_band_meV": [154, 0, -205], "mean_distance_from_Zr_to_its_4_nearest_N_Å": [2.068, 2.069, 2.073], "mean_distance_from_Hf_to_its_4_nearest_N_Å": [2.049, 2.051, 2.054]}, "charge_0": {"change_in_formation_energy_meV": [181, 0, -187], "mean_distance_from_Zr_to_its_4_nearest_N_Å": [2.134, 2.139, 2.143], "mean_distance_from_Hf_to_its_4_nearest_N_Å": [2.077, 2.08, 2.083]}, "charge_-1": {"direction": ["[1 0 0]", null, "[0 1 0]"], "change_in_formation_energy_meV": [211, 0, -260], "mean_distance_from_Zr_to_its_3_nearest_N_Å": [2.118, 2.123, 2.128], "mean_distance_from_Hf_to_its_4_nearest_N_Å": [2.103, 2.106, 2.111]}, "(+1/0)_between_different_centres_above_the_valence_band_eV": [4.269, 4.167, 4.107], "(0/-1)_above_the_valence_band_eV": [4.929, 4.899, 4.826]}}, "run_times": ["HSE06 relaxation and search for lower states of the perfect supercell, in the DFT code (300 atoms): 30 s on one H100.", "HSE06 relaxation and search for lower states, in the DFT code, 3 runs (300 atoms): 36 to 56 s each on one H100.", "HSE06 relaxations and searches for lower states under strain of the perfect supercell, in the DFT code, 5 runs (300 atoms): 50 to 97 s each on one H200.", "HSE06 relaxations and searches for lower states under strain, in the DFT code, 3 runs (300 atoms): 207 to 323 s each on one H100.", "DD-r²SCAN relaxation and search for lower states of the perfect supercell, in the DFT code (300 atoms): 43 s on one H200.", "DD-r²SCAN relaxation and search for lower states, in the DFT code, 3 runs (300 atoms): 51 to 91 s each on one H100.", "r²SCAN relaxation and search for lower states of the perfect supercell, in the DFT code (300 atoms): 66 s on 16 vCPUs (AMD EPYC).", "r²SCAN relaxation and search for lower states, in the DFT code, 3 runs (300 atoms): 248 to 402 s each on 16 vCPUs (AMD EPYC 9755, Intel Xeon 6975P-C)."]}